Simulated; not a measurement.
{"formula": "LaVOS2", "space_group": "C2/m", "property": "magnetic ordering temperature, exchange couplings and magnons", "method": {"name": "r²SCAN fit to collinear orders' energies, with a classical Monte Carlo", "program": "The DFT code and UppASD 6.0.2", "known_error": "On insulators in our tests, it came within a quarter of the measured ordering temperature for 8 of 17, and was mostly too high."}, "notes": ["These values belong to the calculated collinear order, which may well not be the real one, and another order would have others.", "The couplings are from the energies of collinear orders, with the relaxed crystal held. 14 runs were made, in cells of up to 20 atoms. The k-meshes have 48 to 108 points.", "The Curie–Weiss temperature is much rougher than an ordering temperature, and can have the wrong sign where couplings compete.", "A coupling's neighbours are the number of such pairs that an atom of its first site has, on average.", "The model lacks the coupling between spins two steps apart along a row of neighbours that repeats every 3.76 Å. Where other fits of ours had such a coupling, it made 23 of 149 otherwise stable orders unstable, so a spiral isn't ruled out for the crystal.", "With the same couplings, quantum spins S would have mean-field and Curie–Weiss temperatures (S + 1)/S times as large as these classical ones.", "An element's sites are numbered as they come in the structure.", "The remaining notes are on the crystal's structure and ground state.", "r²SCAN can choose the wrong magnetic order, or give one to a crystal that really has none."], "caution": "Some of these results are doubtful; see the notes after them.", "values": {"neel_temperature_K": 56, "mean_field_temperature_K": 125, "curie_weiss_temperature_K": 125, "model_keeps_the_order": true, "magnon_bandwidth_meV": 60, "mean_spins_with_what_they_induce_μB": {"V1": 2.0, "V2": 2.0}, "chief_couplings": [{"pair": "V1–V1", "distance_Å": 3.76, "neighbours": 2, "J_meV": 2.52}, {"pair": "V1–V2", "distance_Å": 4.47, "neighbours": 4, "J_meV": 7.45}]}, "structure": {"cell": {"a": 11.532, "b": 3.764, "c": 8.115, "beta": 90.5}, "sites": [["La", "4i", 0.2358, 0, 0.7097], ["V", "2a", 0, 0, 0], ["V", "2d", 0, 0.5, 0.5], ["O", "4i", 0.3357, 0, 0.4409], ["S", "4i", 0.041, 0, 0.301], ["S", "4i", 0.3646, 0, 0.035]], "relaxed_in": "r²SCAN", "starting_structure": "a guess, made by putting other elements into another crystal's structure, and relaxing or resizing it with learned potentials"}, "ground_state": {"method": "r²SCAN", "program": "dft", "energy_above_hull_meV_per_atom": 3, "magnetic_order": "antiferromagnetic", "kind_of_order_is_decided_in_this_method": false}, "notes_on_the_results": {"notes": ["They are fitted to E = −Σ J e·e over pairs of unit vectors, so a positive J favours parallel spins. There are 7 couplings, out to 7.1 Å, which take in those of longer bonds. Of the couplings, 5 are too small to tell from none, and taken as none. The fit has no separate term for one bond within that reach. The fit misses the energies by 1.0 meV per spin, where those energies span 30 meV per spin. So large a misfit could hide weak couplings that matter, so the results are rough.", "All of one atom's couplings add up to: V1 +34.8, V2 +29.8 meV.", "In the model this order is stable against every small turn, so no spiral, canting or other order lies lower.", "In one direction its order has next to no stiffness, since its layers or chains are hardly coupled or since couplings cancel, and a lone layer or chain of such spins never quite orders. So the Monte Carlo's figure is only an estimate: the temperature at which the order spreads across the finite sample that was simulated, or across one of its layers. Whether and where the real crystal orders would depend on its anisotropy and on quantum fluctuations, which are left out.", "The magnons are from linear spin-wave theory without anisotropy, and a softer mode lies below the long waves, so no speed is given for them.", "The remaining notes are on the crystal's structure and ground state.", "The magnetic order is undecided, since the lowest states are too close to rank with confidence.", "Without a U, the gap in r²SCAN of a compound with moments on an open d shell can be several times too narrow."]}, "run_times": {"this_property": ["r²SCAN single point, 12 runs (20 atoms, spin-polarised): from 10 s (48 k-points) to 39 s (60 k-points) on 16 vCPUs (AMD EPYC), summing to 4.6 min.", "r²SCAN single point, 2 runs (10 atoms, 108 k-points, spin-polarised): 20 to 22 s each on 4 vCPUs (AMD EPYC).", "UppASD, classical Heisenberg Monte Carlo temperature scan with the model's ground state and spin waves (4 spins and 10 couplings per cell, supercells of some thousands of spins): 44 s on 16 vCPUs (AMD EPYC).", "Together these used 88 vCPU-minutes."]}}